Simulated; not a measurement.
{"material": "amorphous Si₈₁Y₁₉ oxide", "family": "silicate, aluminate and oxynitride glasses", "design": {"Al": 0, "Mg": 0, "Sr": 0, "La": 0, "Y": 19, "Sc": 0, "Ta": 0, "Ti": 0, "nitrogen": 0}, "nominal_atomic_percent": {"Si": 27.88, "Y": 6.54, "O": 65.58}, "method": "One small cell of this glass, which a learned potential quenched from the melt. r²SCAN in the DFT code relaxed the atoms without spin, in a cell whose volume the potential had set, and HSE06 was run on the result. A gap lies between a cell's highest filled and lowest empty levels at Γ, so tail and defect states count. The formation energy is from the elements' crystals and O₂ and N₂ molecules, with no correction. The quench is many orders of magnitude faster than any real melt's, and the glass has no hydrogen or pores, so a deposited film may be denser or lighter. This composition may crystallise or unmix when it is really melted.", "check_against_measurements": "None of these values has been checked against measurements.", "atoms_in_the_cell": {"O": 52, "Si": 23, "Y": 4}, "shows_crystalline_order": false, "formation_energy_ev_per_atom": -3.009, "r2scan_gap_ev": 4.927, "hse06_gap_ev": 5.989, "relaxation": {"converged": true, "steps": 8, "energy_change_ev": -0.114, "largest_force_left_ev_per_angstrom": 0.034}, "structure_from_the_learned_potential": {"cubic_cell_side_angstrom": 10.513, "positions_angstrom": {"O": [[9.443, 8.507, 7.6], [8.793, 4.025, 2.608], [2.77, 8.116, 10.308], [9.144, 10.097, 4.105], [9.546, 1.028, 1.957], [6.654, 0.759, 6.119], [1.422, 7.414, 8.193], [2.316, 1.411, 2.51], [1.651, 0.705, 0.11], [0.77, 4.02, 0.876], [6.342, 3.132, 2.985], [6.902, 3.048, 7.443], [1.871, 3.346, 8.999], [5.43, 0.482, 9.334], [6.008, 5.356, 8.535], [8.422, 7.669, 9.977], [10.07, 9.547, 10.384], [8.649, 6.079, 7.789], [3.697, 2.333, 7.289], [7.539, 1.592, 0.06], [0.951, 10.034, 8.328], [2.179, 4.416, 6.575], [3.045, 8.241, 4.499], [5.569, 6.332, 6.163], [4.124, 7.086, 8.296], [2.514, 5.649, 9.902], [0.814, 4.964, 4.302], [8.308, 9.173, 1.716], [2.428, 0.323, 4.848], [10.097, 7.218, 1.415], [1.034, 8.898, 6.025], [3.681, 9.81, 1.489], [1.443, 9.26, 1.882], [6.753, 7.861, 7.956], [5.616, 3.099, 9.779], [8.962, 1.294, 6.85], [8.097, 4.166, 9.517], [3.316, 5.565, 4.416], [5.301, 7.064, 3.689], [3.1, 7.079, 2.226], [2.659, 3.011, 4.468], [9.657, 3.621, 7.541], [7.978, 2.916, 5.003], [5.175, 1.521, 1.295], [3.562, 9.467, 6.77], [0.019, 5.259, 9.367], [7.176, 5.301, 4.271], [7.47, 7.797, 5.097], [10.137, 1.537, 9.222], [4.631, 1.33, 3.858], [7.04, 0.573, 2.969], [1.079, 1.997, 6.984]], "Si": [[6.589, 3.899, 8.81], [9.265, 4.81, 8.529], [0.625, 8.66, 7.557], [5.817, 1.597, 2.764], [8.308, 7.546, 8.394], [8.572, 10.492, 2.669], [5.956, 1.571, 10.371], [10.149, 2.087, 7.645], [2.286, 3.034, 7.446], [2.254, 0.164, 1.523], [0.449, 0.158, 9.707], [2.199, 4.499, 4.939], [7.575, 2.082, 6.319], [7.593, 3.857, 3.716], [3.698, 6.976, 3.768], [2.549, 9.37, 5.545], [6.427, 6.641, 4.795], [3.016, 1.541, 3.967], [9.271, 8.38, 0.695], [2.783, 8.416, 1.37], [5.575, 6.684, 7.722], [1.36, 4.526, 9.959], [2.732, 7.052, 9.114]], "Y": [[4.777, 0.56, 7.368], [8.218, 9.587, 5.814], [9.203, 2.644, 0.764], [0.011, 5.421, 2.435]]}}, "structure_relaxed_by_dft": {"cubic_cell_side_angstrom": 10.513, "positions_angstrom": {"O": [[9.458, 8.498, 7.595], [8.767, 4.039, 2.626], [2.696, 8.139, 10.321], [9.161, 10.073, 4.05], [9.544, 1.025, 1.948], [6.697, 0.724, 6.119], [1.455, 7.408, 8.163], [2.311, 1.429, 2.51], [1.671, 0.702, 0.118], [0.797, 4.059, 0.909], [6.339, 3.128, 2.982], [6.902, 2.999, 7.435], [1.834, 3.345, 9.007], [5.447, 0.467, 9.343], [6.001, 5.325, 8.482], [8.454, 7.639, 9.966], [10.103, 9.517, 10.369], [8.67, 6.068, 7.755], [3.707, 2.339, 7.335], [7.506, 1.621, 0.129], [1.001, 10.027, 8.33], [2.191, 4.416, 6.594], [3.021, 8.256, 4.493], [5.518, 6.383, 6.153], [4.149, 7.113, 8.346], [2.514, 5.648, 9.879], [0.817, 4.971, 4.333], [8.308, 9.166, 1.681], [2.44, 0.338, 4.856], [10.113, 7.205, 1.41], [1.012, 8.928, 6.012], [3.674, 9.802, 1.483], [1.432, 9.294, 1.91], [6.778, 7.831, 7.956], [5.594, 3.089, 9.747], [8.999, 1.291, 6.827], [8.086, 4.154, 9.485], [3.319, 5.574, 4.435], [5.285, 7.083, 3.675], [3.077, 7.092, 2.229], [2.667, 3.015, 4.496], [9.694, 3.613, 7.541], [7.971, 2.911, 5.001], [5.144, 1.548, 1.289], [3.546, 9.467, 6.775], [10.51, 5.25, 9.388], [7.146, 5.306, 4.301], [7.44, 7.814, 5.07], [10.147, 1.51, 9.22], [4.627, 1.339, 3.854], [7.03, 0.572, 2.952], [1.106, 1.989, 6.981]], "Si": [[6.582, 3.868, 8.786], [9.263, 4.798, 8.525], [0.644, 8.66, 7.554], [5.804, 1.602, 2.755], [8.327, 7.524, 8.387], [8.542, 10.484, 2.631], [5.932, 1.578, 10.375], [10.175, 2.073, 7.646], [2.303, 3.036, 7.464], [2.265, 0.174, 1.539], [0.475, 0.145, 9.716], [2.204, 4.507, 4.958], [7.595, 2.058, 6.309], [7.566, 3.862, 3.726], [3.679, 6.987, 3.762], [2.545, 9.385, 5.544], [6.394, 6.661, 4.791], [3.019, 1.551, 3.964], [9.292, 8.365, 0.689], [2.753, 8.433, 1.388], [5.576, 6.681, 7.725], [1.351, 4.536, 9.978], [2.735, 7.066, 9.132]], "Y": [[4.795, 0.561, 7.373], [8.263, 9.58, 5.764], [9.182, 2.649, 0.782], [10.497, 5.417, 2.474]]}}, "run_times": ["a learned potential's quench at 7 K/ps in LAMMPS, 4 melts to a run, 4 runs (398 to 401 atoms): 3,592 to 3,693 s each on 4 vCPUs (AMD EPYC).", "a learned potential's quench of 6 small cells in LAMMPS (81 atoms): 199 s on 4 vCPUs (AMD EPYC).", "r²SCAN relaxation, 6 runs (79 to 81 atoms): 30 to 96 s each on 16 vCPUs (AMD EPYC, Intel Xeon).", "r²SCAN single point, 6 runs (79 to 81 atoms): 4 to 13 s each on 16 vCPUs (AMD EPYC, Intel Xeon).", "HSE06 single point, 6 runs (79 to 81 atoms): 9 to 28 s each on 16 vCPUs (AMD EPYC, Intel Xeon)."]}